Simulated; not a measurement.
{"series": "Pd in conducting borides, oxides and phosphides, on a non-metal's site", "what_changes": "the host", "about": "These values are gathered from the members' own records, and the series may have further members that aren't given here. A pair of members is compared in the methods that have both. The methods disagree on it if two put it in opposite orders, each by more than any stated margin, and it's otherwise too close to tell if one is within that margin. Signs are counted likewise. A percentage is null where the mean size is within the margin. Agreement between methods doesn't show that they're right.", "quantities": [{"quantity": "the solution energy from the guest's element, with the replaced atom going to its own pure element, in eV", "methods_and_checks": [{"for": ["ZrB₂ (B site)", "NbB₂ (B site)", "MoP (P site)", "HfB₂ (B site)", "TaB₂ (B site)", "IrO₂ (O site)"], "about": "Calculated in the DFT code at 0 K, at r²SCAN's structures, which began from a learned potential's search. The other methods are single points. These solution energies haven't been checked against measurements."}, {"for": ["RuO₂ (O site)"], "about": "The other methods are single points. These solution energies haven't been checked against measurements."}], "members": [{"member": "ZrB₂ (B site)", "note": "Its own record lists a doubt.", "r²SCAN": 3.9, "PBEsol": 3.98, "RPBE": 3.9, "optB86b-vdW": 3.97}, {"member": "NbB₂ (B site)", "note": "Its own record lists a doubt.", "r²SCAN": 2.24, "PBEsol": 2.35, "RPBE": 2.32, "optB86b-vdW": 2.32}, {"member": "MoP (P site)", "r²SCAN": 3.28, "PBEsol": 3.25, "RPBE": 2.97, "optB86b-vdW": 3.09}, {"member": "RuO₂ (O site)"}, {"member": "HfB₂ (B site)", "note": "Its own record lists a doubt.", "r²SCAN": 4.21, "PBEsol": 4.24, "RPBE": 4.06, "optB86b-vdW": 4.21}, {"member": "TaB₂ (B site)", "note": "Its own record lists a doubt.", "r²SCAN": 1.93, "PBEsol": 2.02, "RPBE": 1.91, "optB86b-vdW": 1.98}, {"member": "IrO₂ (O site)", "r²SCAN": 6.28, "PBEsol": 6.29, "RPBE": 5.51, "optB86b-vdW": 6.21}]}]}